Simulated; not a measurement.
{"material": "P4₂/mnm TiO₂(100) on R-3m LiCoO₂(0001)", "family": "junctions of semiconductors and insulators", "design": {"substrate": "LiCoO2", "film": "TiO2", "fit": 1}, "method": "One abrupt interface between two stoichiometric slabs in vacuum, at 0 K, with the film strained to the substrate. Indices are on the axes of each space group's standard setting. Each crystal was relaxed beforehand in r²SCAN+rVV10 in VASP. The learned potential PET-MAD ranked its faces and endings, and with D3 chose the arrangement, and but for magnetic metals and some other magnets set the film's thinning and inner displacements and each slab's far face, which DFT holds as they are. r²SCAN+rVV10 in our DFT code (PAW, 480 eV, dipole correction) relaxed up to 6 Å on each side of the interface, and the same atoms of each slab alone, for up to three pairs of endings. The values are those of the pair with the highest work of separation less the cost of its two cuts, which is the potential's less what the bare slabs gain in DFT. Band edges are those of the unstrained bulk crystals in HSE06, plus any spin–orbit shift from r²SCAN in VASP, lined up by the atoms' potentials in each slab's middle, and followed to the interface along any field there.", "check_against_measurements": {"summary": "The valence offsets were compared with published measurements on 103 pairs, whatever face was measured, and the conduction offsets on 40, many of them derived from measured gaps. They were 0.91 and 0.93 eV off (root mean square). Half of the valence offsets were within 0.38 eV, but 19 missed by over 1 eV, and the worst by 3.9 eV. Sorted afterwards, those with a face that is said to be made neutral by a partly filled plane, or with a warning of a field, did no better than predicting no change, and those with a gap of over 6 eV were about 1.2 eV off. The work and the dipole are unchecked. About a fifth of the library was added after this comparison: most of its magnets, ordered alloys and semimetals, every crystal of over 24 atoms, and those with Pr, Nd or a noble gas.", "properties": {"valence offset": {"bar": "missed, with a mean error in a change of 0.92 eV, against a bar of 0.35 and 1.76 for predicting no change", "least_change_taken_as_resolved": "0.95 eV"}, "conduction offset": {"bar": "missed, with a mean error in a change of 0.70 eV, against a bar of 0.35 and 1.42 for predicting no change", "least_change_taken_as_resolved": "0.95 eV"}}}, "known_limit": "Our DFT code often warns that a k-mesh, which is shifted off Γ, lacks the crystal's symmetry. For 107 bulk crystals with that warning, the HSE06 gaps were within 0.1 eV of VASP's. Its effect on the slabs is untested.", "warnings": ["LiCoO₂ is taken to have no magnetic order, and so has no spin here, whether or not r²SCAN would give it a moment.", "Nothing tests how far the two crystals would react in time, or whether this interface could be grown. Other faces, endings or oxygen contents can give very different values."], "caution": "Some of these results are doubtful; see the notes after them.", "substrate": {"formula": "LiCoO2", "space_group": "R-3m", "lattice_lengths_A": [2.803, 2.803, 13.86], "face": "(0001)", "cells_in_the_ending": 2, "outer_planes_before_relaxing": "Li, O₂ at 1.3 Å, Co₂ at 2.3 Å", "on_the_relaxed_bare_face": "each element's outermost atom lies at a depth of 0.0 Å for Li, 0.9 Å for O and 1.9 Å for Co", "hse06_gap_eV": 4.25, "r2scan_rvv10_gap_without_spin_orbit_coupling_eV": 1.92, "spin_orbit_coupling_included": false, "bare_ionisation_energy_eV": 4.05, "bare_electron_affinity_eV": -0.21}, "film": {"formula": "TiO2", "space_group": "P4_2/mnm", "lattice_lengths_A": [4.587, 4.587, 2.957], "face": "(100)", "cells_in_the_ending": 1, "outer_planes_before_relaxing": "O, Ti at 0.9 Å, O at 1.8 Å, O at 2.3 Å", "on_the_relaxed_bare_face": "each element's outermost atom lies at a depth of 0.0 Å for O and 1.0 Å for Ti", "note": "The lattice lengths are the unstrained crystal's, and the bare levels the strained film's.", "hse06_gap_eV": 3.37, "r2scan_rvv10_gap_without_spin_orbit_coupling_eV": 2.21, "spin_orbit_coupling_included": false, "bare_ionisation_energy_eV": 8.44, "bare_electron_affinity_eV": 5.06}, "fit": "5 cells of TiO₂(100) on 10 of LiCoO₂(0001), with [012] along [5-1-40], in 68.0 Å² and 280 atoms; the film is strained by +1.3% and −1.0% in the plane and −0.1% along its normal", "values": {"valence_offset_eV": -1.39, "conduction_offset_eV": -2.27, "work_of_separation_J_per_m2": 0.68, "shortest_distance_across_A": 1.92, "interface_dipole_eV": 3.0, "alignment": "staggered (type II), with the lower conduction edge in TiO₂ and the higher valence edge in LiCoO₂"}, "standard_errors": {}, "definitions": {"valence_offset_eV": "The film's valence edge less the substrate's.", "conduction_offset_eV": "The film's conduction edge less the substrate's.", "work_of_separation_J_per_m2": "The energy to part the interface into two relaxed slabs, with the film still strained.", "shortest_distance_across_A": "The shortest distance between an atom of the substrate and one of the film.", "interface_dipole_eV": "How far joining raises the film's levels against the substrate's, from where a common vacuum level puts them."}, "search": ["the learned potential PET-MAD, with D3's dispersion, relaxed 32 placings, and has a work of separation of 1.10 J/m² for this one", "LiCoO₂(0001) is made neutral by a partly filled outer plane, and ends, before relaxing and in 2 cells of its face, in Li, O₂ at 1.3 Å, Co₂ at 2.3 Å", "TiO₂ ends, before relaxing and in one cell of its face, in O, Ti at 0.9 Å, O at 1.8 Å, O at 2.3 Å"], "other_endings": [], "bonding": "shortest distance across 1.92 Å (O–Li, the film's atom first); contacts within 1.17 times their covalent radii and 0.7 Å of both atoms' shortest: O–Li 5.9 per nm² at 1.92–2.13 Å", "structure": {"cell_A": [[-1.402, -7.283, 0.0], [8.409, -4.855, 0.0], [0.0, 0.0, 51.2]], "symbols": "Li O O Co Co O O Li Li O O Co Co O O Li Li O O Co Co O O Li Li O O Co Co O O Li Li O O Co Co O O Li Li O O Co Co O O Li Li O O Co Co O O Li Li O O Co Co O O Li Li O O Co Co O O Li Li O O Co Co O O Li Li O O Co Co O O Li Li O O Co Co O O Li Li O O Co Co O O Li Li O O Co Co O O Li Li O O Co Co O O Li Li O O Co Co O O Li Li O O Co Co O O Li Li O O Co Co O O Li Li O O Co Co O O Li Li O O Co Co O O Li O Ti O O Ti O O Ti O O Ti O O Ti O O Ti O O Ti O O Ti O O Ti O O Ti O O Ti O O Ti O O Ti O O Ti O O Ti O O Ti O O Ti O O Ti O O Ti O O Ti O O Ti O O Ti O O Ti O O Ti O O Ti O O Ti O O Ti O O Ti O O Ti O O Ti O O Ti O O Ti O O Ti O O Ti O O Ti O O Ti O O Ti O O Ti O O Ti O O Ti O", "substrate_atoms": 160, "positions_from_the_learned_potential_A": [[4.16, -4.07, 6.76], [5.62, -9.7, 7.71], [4.19, -2.44, 7.64], [4.21, -10.52, 8.66], [2.8, -3.24, 8.71], [4.22, -4.04, 9.71], [4.19, -8.91, 9.69], [4.21, -2.43, 11.0], [2.81, -4.85, 11.01], [2.8, -3.24, 12.31], [5.61, -3.24, 12.31], [4.2, -8.9, 13.33], [4.2, -4.05, 13.33], [2.8, -9.71, 14.35], [2.8, -4.86, 14.35], [4.2, -10.52, 15.64], [2.8, -3.24, 15.64], [4.2, -4.05, 16.93], [4.2, -8.9, 16.93], [2.8, -4.86, 17.95], [2.8, -9.71, 17.95], [4.2, -10.52, 18.97], [2.8, -3.24, 18.97], [4.2, -8.9, 20.31], [4.2, -4.05, 20.32], [4.19, -2.44, 21.57], [5.62, -9.69, 21.59], [2.8, -3.24, 22.63], [4.21, -10.51, 22.58], [4.18, -8.92, 23.58], [4.23, -4.03, 23.6], [4.32, -2.51, 24.78], [2.76, -1.64, 6.76], [4.22, -7.28, 7.71], [1.38, -7.29, 7.64], [2.81, -8.09, 8.66], [1.39, -0.81, 8.71], [1.42, -8.89, 9.71], [2.79, -6.48, 9.69], [1.4, -7.28, 11.0], [1.41, -2.43, 11.01], [1.4, -0.81, 12.31], [2.8, -8.09, 12.31], [2.8, -6.47, 13.33], [1.4, -8.9, 13.33], [1.4, -7.28, 14.35], [1.4, -2.43, 14.35], [2.8, -8.09, 15.64], [0.0, -8.09, 15.64], [2.8, -1.62, 16.93], [2.8, -6.47, 16.93], [1.4, -2.43, 17.95], [1.4, -7.28, 17.95], [2.8, -8.09, 18.97], [0.0, -8.09, 18.97], [2.81, -6.48, 20.31], [2.8, -1.62, 20.31], [1.39, -7.3, 21.56], [4.22, -7.28, 21.61], [1.39, -0.82, 22.62], [2.81, -8.1, 22.59], [2.77, -6.5, 23.57], [1.43, -8.9, 23.63], [1.33, -7.29, 24.65], [-0.04, -6.5, 6.76], [2.82, -4.85, 7.71], [-0.02, -4.87, 7.64], [1.41, -5.66, 8.66], [7.0, -10.52, 8.71], [0.01, -6.47, 9.71], [1.39, -4.06, 9.69], [0.0, -4.86, 11.0], [-1.4, -7.28, 11.01], [7.01, -10.52, 12.31], [1.4, -5.66, 12.31], [1.4, -4.05, 13.33], [0.0, -6.47, 13.33], [0.0, -4.86, 14.35], [-1.4, -7.28, 14.35], [1.4, -5.66, 15.64], [7.01, -10.52, 15.64], [-0.0, -6.47, 16.93], [1.4, -4.05, 16.93], [-1.4, -7.28, 17.95], [0.0, -4.86, 17.95], [1.4, -5.66, 18.97], [7.01, -10.52, 18.97], [1.4, -4.05, 20.3], [-0.0, -6.48, 20.31], [-0.02, -4.86, 21.55], [2.83, -4.85, 21.58], [7.0, -10.52, 22.62], [1.41, -5.67, 22.57], [1.38, -4.07, 23.56], [0.02, -6.46, 23.58], [0.05, -4.9, 24.65], [6.96, -8.93, 6.76], [1.41, -2.42, 7.71], [6.99, -7.29, 7.64], [0.01, -3.23, 8.66], [5.6, -8.1, 8.71], [7.02, -8.89, 9.71], [-0.02, -1.63, 9.69], [7.01, -7.28, 11.0], [5.61, -9.71, 11.01], [5.61, -8.09, 12.31], [-0.0, -3.24, 12.31], [0.0, -1.62, 13.33], [7.01, -8.9, 13.33], [7.01, -7.28, 14.35], [5.61, -9.71, 14.35], [0.0, -3.24, 15.64], [5.61, -8.09, 15.64], [7.01, -8.9, 16.93], [-0.0, -1.62, 16.93], [5.61, -9.71, 17.95], [7.01, -7.28, 17.95], [0.0, -3.24, 18.97], [5.61, -8.09, 18.97], [-0.0, -1.62, 20.3], [7.0, -8.9, 20.32], [6.98, -7.29, 21.58], [1.42, -2.42, 21.58], [5.6, -8.09, 22.66], [0.01, -3.23, 22.58], [-0.02, -1.63, 23.55], [7.05, -8.89, 23.62], [7.02, -7.27, 24.8], [5.56, -6.5, 6.76], [-1.39, -7.28, 7.71], [5.59, -4.87, 7.64], [7.02, -5.66, 8.66], [4.2, -5.67, 8.71], [5.62, -6.47, 9.71], [6.99, -4.06, 9.69], [5.61, -4.86, 11.0], [4.21, -7.28, 11.01], [4.2, -5.66, 12.31], [7.01, -5.66, 12.31], [5.61, -11.33, 13.33], [5.61, -6.47, 13.33], [5.61, -4.86, 14.35], [4.2, -7.28, 14.35], [7.01, -5.66, 15.64], [4.2, -5.66, 15.64], [5.61, -6.47, 16.93], [7.01, -4.05, 16.93], [4.2, -7.28, 17.95], [5.61, -4.86, 17.95], [7.01, -5.66, 18.97], [4.2, -5.66, 18.97], [7.01, -4.05, 20.31], [5.61, -6.47, 20.32], [5.59, -4.87, 21.57], [-1.39, -7.28, 21.58], [4.2, -5.67, 22.64], [7.01, -5.66, 22.59], [7.0, -4.05, 23.58], [5.64, -6.44, 23.65], [5.64, -4.69, 24.71], [5.48, -5.99, 44.44], [6.92, -5.4, 43.47], [6.62, -7.25, 42.67], [6.11, -4.51, 42.1], [4.27, -4.73, 41.22], [7.97, -6.53, 40.32], [5.32, -5.8, 39.83], [6.92, -5.51, 38.91], [6.46, -7.09, 38.0], [6.04, -4.42, 37.55], [4.27, -4.78, 36.62], [7.95, -6.51, 35.71], [5.29, -5.78, 35.25], [6.92, -5.51, 34.33], [6.46, -7.09, 33.42], [6.04, -4.42, 32.96], [4.27, -4.78, 32.04], [7.98, -6.54, 31.09], [5.3, -5.81, 30.61], [6.95, -5.44, 29.75], [6.53, -7.18, 28.87], [6.2, -4.57, 28.27], [4.27, -4.74, 27.52], [-0.28, -1.95, 26.46], [0.16, -4.53, 44.44], [1.59, -3.95, 43.47], [1.29, -5.79, 42.67], [0.78, -3.05, 42.1], [7.36, -8.12, 41.22], [2.64, -5.07, 40.32], [-0.01, -4.35, 39.83], [1.6, -4.05, 38.91], [1.13, -5.63, 38.0], [0.71, -2.96, 37.55], [7.35, -8.18, 36.62], [2.63, -5.06, 35.71], [-0.04, -4.32, 35.25], [1.6, -4.05, 34.33], [1.13, -5.63, 33.42], [0.71, -2.96, 32.96], [7.35, -8.18, 32.04], [2.64, -5.08, 31.08], [-0.03, -4.35, 30.59], [1.63, -4.0, 29.78], [1.21, -5.73, 28.83], [0.89, -3.12, 28.26], [7.38, -8.12, 27.61], [2.82, -5.28, 26.51], [3.24, -7.93, 44.44], [4.67, -7.34, 43.47], [4.37, -9.19, 42.67], [3.86, -6.45, 42.1], [2.03, -6.67, 41.22], [5.73, -8.47, 40.32], [3.07, -7.74, 39.83], [4.68, -7.45, 38.91], [4.21, -9.03, 38.0], [3.79, -6.36, 37.55], [2.02, -6.72, 36.62], [5.71, -8.45, 35.71], [3.05, -7.72, 35.25], [4.68, -7.45, 34.33], [4.21, -9.03, 33.42], [3.79, -6.36, 32.96], [2.02, -6.72, 32.04], [5.73, -8.49, 31.08], [3.06, -7.76, 30.59], [4.73, -7.43, 29.79], [4.29, -9.13, 28.75], [3.97, -6.53, 28.25], [2.07, -6.63, 27.55], [5.99, -8.65, 26.47], [6.33, -11.33, 44.44], [-0.65, -5.89, 43.47], [0.45, -0.45, 42.67], [6.95, -9.85, 42.1], [5.11, -10.07, 41.22], [0.4, -7.02, 40.32], [6.16, -11.14, 39.83], [-0.64, -6.0, 38.91], [0.29, -0.29, 38.0], [6.88, -9.76, 37.55], [5.11, -10.12, 36.62], [0.38, -7.0, 35.71], [6.13, -11.12, 35.25], [-0.64, -6.0, 34.33], [0.29, -0.29, 33.42], [6.88, -9.76, 32.96], [5.11, -10.12, 32.04], [0.41, -7.03, 31.08], [6.17, -11.15, 30.61], [-0.59, -5.98, 29.76], [0.37, -0.4, 28.77], [7.02, -9.96, 28.24], [5.16, -10.02, 27.43], [0.68, -7.25, 26.43], [2.4, -2.59, 44.44], [2.43, -9.29, 43.47], [3.53, -3.85, 42.67], [1.62, -8.39, 42.1], [1.19, -1.33, 41.22], [4.89, -3.13, 40.32], [2.23, -2.4, 39.83], [2.44, -9.39, 38.91], [3.37, -3.69, 38.0], [1.55, -8.3, 37.55], [1.18, -1.38, 36.62], [4.87, -3.11, 35.71], [2.2, -2.38, 35.25], [2.44, -9.39, 34.33], [3.37, -3.69, 33.42], [1.55, -8.3, 32.96], [1.18, -1.38, 32.04], [4.91, -3.15, 31.07], [2.24, -2.41, 30.61], [2.49, -9.36, 29.72], [3.45, -3.79, 28.82], [1.7, -8.49, 28.25], [1.18, -1.31, 27.44], [5.19, -3.49, 26.33]], "relaxed_positions_A": [[4.16, -4.07, 6.76], [5.62, -9.7, 7.71], [4.19, -2.44, 7.64], [4.21, -10.52, 8.66], [2.8, -3.24, 8.71], [4.22, -4.04, 9.71], [4.19, -8.91, 9.69], [4.21, -2.43, 11.0], [2.81, -4.85, 11.01], [2.8, -3.24, 12.31], [5.61, -3.24, 12.31], [4.2, -8.9, 13.33], [4.2, -4.05, 13.33], [2.8, -9.71, 14.35], [2.8, -4.86, 14.35], [4.2, -10.52, 15.64], [2.8, -3.24, 15.64], [4.2, -4.05, 16.93], [4.2, -8.9, 16.93], [2.8, -4.86, 17.95], [2.8, -9.71, 17.95], [4.2, -10.52, 18.97], [2.8, -3.24, 18.97], [4.21, -8.9, 20.28], [4.21, -4.05, 20.29], [4.2, -2.43, 21.55], [5.62, -9.69, 21.58], [2.8, -3.24, 22.6], [4.22, -10.51, 22.57], [4.18, -8.91, 23.56], [4.23, -4.03, 23.58], [4.31, -2.51, 24.73], [2.76, -1.64, 6.76], [4.22, -7.28, 7.71], [1.38, -7.29, 7.64], [2.81, -8.09, 8.66], [1.39, -0.81, 8.71], [1.42, -8.89, 9.71], [2.79, -6.48, 9.69], [1.4, -7.28, 11.0], [1.41, -2.43, 11.01], [1.4, -0.81, 12.31], [2.8, -8.09, 12.31], [2.8, -6.47, 13.33], [1.4, -8.9, 13.33], [1.4, -7.28, 14.35], [1.4, -2.43, 14.35], [2.8, -8.09, 15.64], [0.0, -8.09, 15.64], [2.8, -1.62, 16.93], [2.8, -6.47, 16.93], [1.4, -2.43, 17.95], [1.4, -7.28, 17.95], [2.8, -8.09, 18.97], [0.0, -8.09, 18.97], [2.81, -6.48, 20.28], [2.81, -1.62, 20.28], [1.4, -7.29, 21.55], [4.23, -7.28, 21.59], [1.4, -0.82, 22.59], [2.81, -8.09, 22.58], [2.78, -6.49, 23.55], [1.43, -8.9, 23.61], [1.32, -7.3, 24.62], [-0.04, -6.5, 6.76], [2.82, -4.85, 7.71], [-0.02, -4.87, 7.64], [1.41, -5.66, 8.66], [7.0, -10.52, 8.71], [0.01, -6.47, 9.71], [1.39, -4.06, 9.69], [0.0, -4.86, 11.0], [-1.4, -7.28, 11.01], [7.01, -10.52, 12.31], [1.4, -5.66, 12.31], [1.4, -4.05, 13.33], [0.0, -6.47, 13.33], [0.0, -4.86, 14.35], [-1.4, -7.28, 14.35], [1.4, -5.66, 15.64], [7.01, -10.52, 15.64], [0.0, -6.47, 16.93], [1.4, -4.05, 16.93], [-1.4, -7.28, 17.95], [0.0, -4.86, 17.95], [1.4, -5.66, 18.97], [7.01, -10.52, 18.97], [1.4, -4.05, 20.27], [0.0, -6.47, 20.28], [-0.01, -4.86, 21.54], [2.83, -4.85, 21.57], [7.01, -10.52, 22.59], [1.41, -5.66, 22.55], [1.39, -4.06, 23.55], [0.02, -6.46, 23.56], [0.05, -4.89, 24.6], [6.96, -8.93, 6.76], [1.41, -2.42, 7.71], [6.99, -7.29, 7.64], [0.01, -3.23, 8.66], [5.6, -8.1, 8.71], [7.02, -8.89, 9.71], [-0.02, -1.63, 9.69], [7.01, -7.28, 11.0], [5.61, -9.71, 11.01], [5.61, -8.09, 12.31], [0.0, -3.24, 12.31], [0.0, -1.62, 13.33], [7.01, -8.9, 13.33], [7.01, -7.28, 14.35], [5.61, -9.71, 14.35], [0.0, -3.24, 15.64], [5.61, -8.09, 15.64], [7.01, -8.9, 16.93], [0.0, -1.62, 16.93], [5.61, -9.71, 17.95], [7.01, -7.28, 17.95], [0.0, -3.24, 18.97], [5.61, -8.09, 18.97], [-0.0, -1.62, 20.27], [7.01, -8.9, 20.28], [6.99, -7.28, 21.57], [1.42, -2.42, 21.56], [5.61, -8.09, 22.63], [0.01, -3.23, 22.56], [-0.01, -1.63, 23.53], [7.06, -8.88, 23.6], [7.06, -7.25, 24.74], [5.56, -6.5, 6.76], [-1.39, -7.28, 7.71], [5.59, -4.87, 7.64], [7.02, -5.66, 8.66], [4.2, -5.67, 8.71], [5.62, -6.47, 9.71], [6.99, -4.06, 9.69], [5.61, -4.86, 11.0], [4.21, -7.28, 11.01], [4.2, -5.66, 12.31], [7.01, -5.66, 12.31], [5.61, -11.33, 13.33], [5.61, -6.47, 13.33], [5.61, -4.86, 14.35], [4.2, -7.28, 14.35], [7.01, -5.66, 15.64], [4.2, -5.66, 15.64], [5.61, -6.47, 16.93], [7.01, -4.05, 16.93], [4.2, -7.28, 17.95], [5.61, -4.86, 17.95], [7.01, -5.66, 18.97], [4.2, -5.66, 18.97], [7.01, -4.05, 20.27], [5.61, -6.47, 20.29], [5.6, -4.86, 21.56], [-1.39, -7.28, 21.56], [4.2, -5.67, 22.62], [7.02, -5.66, 22.58], [7.0, -4.05, 23.55], [5.64, -6.44, 23.63], [5.63, -4.71, 24.66], [5.49, -6.01, 44.42], [6.93, -5.42, 43.45], [6.63, -7.26, 42.66], [6.11, -4.52, 42.09], [4.28, -4.74, 41.21], [7.98, -6.54, 40.31], [5.32, -5.82, 39.81], [6.93, -5.52, 38.9], [6.46, -7.1, 37.98], [6.05, -4.43, 37.53], [4.27, -4.8, 36.6], [7.96, -6.53, 35.69], [5.3, -5.8, 35.24], [6.93, -5.52, 34.31], [6.46, -7.1, 33.4], [6.05, -4.43, 32.95], [4.27, -4.8, 32.02], [7.97, -6.54, 31.1], [5.28, -5.8, 30.61], [6.96, -5.45, 29.73], [6.53, -7.2, 28.86], [6.18, -4.58, 28.26], [4.26, -4.74, 27.5], [-0.29, -1.94, 26.46], [0.17, -4.55, 44.42], [1.6, -3.96, 43.45], [1.3, -5.8, 42.66], [0.79, -3.06, 42.09], [7.36, -8.14, 41.21], [2.65, -5.09, 40.31], [-0.0, -4.36, 39.81], [1.61, -4.07, 38.9], [1.14, -5.64, 37.98], [0.72, -2.98, 37.53], [7.36, -8.19, 36.6], [2.63, -5.07, 35.69], [-0.03, -4.34, 35.24], [1.61, -4.07, 34.31], [1.14, -5.64, 33.4], [0.72, -2.98, 32.95], [7.36, -8.19, 32.02], [2.63, -5.08, 31.1], [-0.05, -4.34, 30.59], [1.64, -4.01, 29.76], [1.2, -5.74, 28.83], [0.88, -3.13, 28.25], [7.37, -8.13, 27.58], [2.8, -5.27, 26.52], [3.25, -7.95, 44.42], [4.68, -7.36, 43.45], [4.38, -9.2, 42.66], [3.87, -6.46, 42.09], [2.04, -6.68, 41.21], [5.74, -8.49, 40.31], [3.08, -7.76, 39.81], [4.69, -7.47, 38.9], [4.22, -9.04, 37.98], [3.8, -6.38, 37.53], [2.03, -6.74, 36.6], [5.72, -8.47, 35.69], [3.05, -7.74, 35.24], [4.69, -7.47, 34.31], [4.22, -9.04, 33.4], [3.8, -6.38, 32.95], [2.03, -6.74, 32.02], [5.71, -8.48, 31.1], [3.05, -7.74, 30.59], [4.73, -7.43, 29.76], [4.29, -9.14, 28.76], [3.96, -6.54, 28.24], [2.06, -6.64, 27.53], [5.97, -8.67, 26.48], [6.33, -11.35, 44.42], [-0.64, -5.9, 43.45], [0.46, -0.46, 42.66], [6.95, -9.86, 42.09], [5.12, -10.08, 41.21], [0.41, -7.03, 40.31], [6.17, -11.16, 39.81], [-0.63, -6.01, 38.9], [0.3, -0.3, 37.98], [6.89, -9.77, 37.53], [5.12, -10.14, 36.6], [0.39, -7.01, 35.69], [6.14, -11.14, 35.24], [-0.63, -6.01, 34.31], [0.3, -0.3, 33.4], [6.89, -9.77, 32.95], [5.12, -10.14, 32.02], [0.39, -7.02, 31.1], [6.15, -11.14, 30.61], [-0.58, -5.99, 29.74], [0.37, -0.41, 28.78], [7.01, -9.97, 28.24], [5.15, -10.04, 27.44], [0.67, -7.26, 26.42], [2.41, -2.61, 44.42], [2.44, -9.3, 43.45], [3.54, -3.86, 42.66], [1.63, -8.41, 42.09], [1.2, -1.34, 41.21], [4.89, -3.15, 40.31], [2.24, -2.42, 39.81], [2.45, -9.41, 38.9], [3.38, -3.7, 37.98], [1.56, -8.32, 37.53], [1.19, -1.4, 36.6], [4.88, -3.13, 35.69], [2.21, -2.4, 35.24], [2.45, -9.41, 34.31], [3.38, -3.7, 33.4], [1.56, -8.32, 32.95], [1.19, -1.4, 32.02], [4.89, -3.14, 31.09], [2.22, -2.4, 30.61], [2.49, -9.37, 29.71], [3.45, -3.8, 28.82], [1.68, -8.49, 28.25], [1.17, -1.32, 27.44], [5.16, -3.48, 26.34]], "largest_force_eV_per_A": 0.072}, "notes_on_the_results": {"warnings": ["LiCoO₂'s bare levels, and so the dipole, are those of its partly filled plane, and may be far from a real surface's. So may the line-up, where the crystals hardly bond.", "The slab of TiO₂ carries a field, by which its levels are put 0.31 eV lower at the interface than in its middle. The values are less sure for that.", "The joined cell has next to no gap in r²SCAN, so the offsets depend on how the states there are filled."]}, "run_times": ["structure search with the learned potential PET-MAD and D3 (280 atoms): 489 s on 16 vCPUs (AMD EPYC).", "r²SCAN+rVV10 potentials and edges of a bulk crystal in our DFT code, 2 runs (4 to 6 atoms): 4 to 6 s each on 16 vCPUs (AMD EPYC).", "HSE06 band edges of a bulk crystal in our DFT code, 2 runs (4 to 6 atoms): 6 s each on 16 vCPUs (AMD EPYC).", "r²SCAN+rVV10 relaxation of a slab in our DFT code, 3 runs (120 to 280 atoms): 60 to 578 s each on 16 vCPUs (AMD EPYC).", "r²SCAN+rVV10 single point of a slab in our DFT code, 3 runs (120 to 280 atoms): 40 to 672 s each on 16 vCPUs (AMD EPYC, Intel Xeon)."]}